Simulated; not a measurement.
{"series": "A film of a polar (Pca2₁) fluorite-type crystal (001), 8 cation planes thick, at the polar bulk's lattice, between CoAl(110) electrodes, polarised upwards, with one O moved from the film's outermost layer into the electrode at the bottom face", "what_changes": "the film", "about": "These values are gathered from the members' own records, and the series may have further members that aren't given here. A pair of members is compared in the methods that have both. The methods disagree on it if two put it in opposite orders, each by more than any stated margin, and it's otherwise too close to tell if one is within that margin. Signs are counted likewise. A percentage is null where the mean size is within the margin. Agreement between methods doesn't show that they're right.", "quantities": [{"quantity": "the energy to make the defect, in eV", "methods_and_checks": ["Each is a shorted, periodic stack at 0 K, relaxed in r²SCAN+rVV10 in VASP from one domain, with interfaces that the learned potential PET-MAD proposed. The other methods are single points on that structure. The electrodes are strained onto the film, by amounts and in cells that can differ between members. An alloy is one ordered arrangement. A stack with an electrode of pure Fe, Co or Ni has collinear spin, and any other has no spin, even if it's magnetic. A defect can trade electrons with the electrodes, and a charged one is then a sheet of charge, which can cost more than a dilute one would. Against measurements of which electrode takes more oxygen from Hf₀.₅Zr₀.₅O₂, three of four pairs are in the right order, which just misses our mark. TiN rightly comes before RuO₂, Mo and Pt, but W wrongly comes after Pt, by 0.3 eV (9%). Faces of nearly the same energy can have very different barriers, and the search can miss a lower one. Between HfO₂, Hf₀.₅Zr₀.₅O₂ and ZrO₂ on one electrode, beyond the usual shift between those films, 30% of the barriers differed by over 0.25 eV (14% of their mean), and the worst by 2.5 eV, which can reverse the change on switching. So such a difference may come from the face that was found, and not from the film or electrode."], "members": [{"member": "Hf₀.₅Zr₀.₅O₂", "note": "There is one in 79 Å², and the emptied site is -1.2 Å above the bottom cation plane and the atom is -3.3 Å above the bottom cation plane. Its cell has 79 Å², with an electrode strained by up to 7%. It has doubts on spin.", "r²SCAN+rVV10": 3.34, "PBEsol": 3.18, "LDA": 3.12, "RPBE": 3.31}, {"member": "ZrO₂", "note": "There is one in 80 Å², and the emptied site is -1.2 Å above the bottom cation plane and the atom is -3.5 Å above the bottom cation plane. Its cell has 80 Å², with an electrode strained by up to 6%. It has doubts on spin.", "r²SCAN+rVV10": 3.32, "PBEsol": 3.07, "LDA": 2.97, "RPBE": 3.28}], "agreement": {"margin": 0.05, "all methods": {"on_each_member's_sign": {"agree": 2, "disagree": 0}, "on_each_pair's_order": {"agree": 0, "disagree": 0, "too_close_to_tell": 1}}, "PBEsol against r²SCAN+rVV10": {"on_each_member's_sign": {"agree": 2, "disagree": 0}, "on_each_pair's_order": {"agree": 0, "disagree": 0, "too_close_to_tell": 1}, "mean_difference": -0.205, "mean_absolute_difference_as_percent_of_the_mean_size": 6.2, "mean_absolute_difference_in_changes_between_members_as_percent_of_their_mean_size": null}, "LDA against r²SCAN+rVV10": {"on_each_member's_sign": {"agree": 2, "disagree": 0}, "on_each_pair's_order": {"agree": 0, "disagree": 0, "too_close_to_tell": 1}, "mean_difference": -0.285, "mean_absolute_difference_as_percent_of_the_mean_size": 8.6, "mean_absolute_difference_in_changes_between_members_as_percent_of_their_mean_size": null}, "RPBE against r²SCAN+rVV10": {"on_each_member's_sign": {"agree": 2, "disagree": 0}, "on_each_pair's_order": {"agree": 0, "disagree": 0, "too_close_to_tell": 1}, "mean_difference": -0.035, "mean_absolute_difference_as_percent_of_the_mean_size": 1.1, "mean_absolute_difference_in_changes_between_members_as_percent_of_their_mean_size": null}}}]}